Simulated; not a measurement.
{"material": "R-3m Sr₂NI(0001) on P-31m CaSb₂O₆(10-11)", "family": "junctions of semiconductors and insulators", "design": {"substrate": "CaSb2O6", "film": "Sr2NI", "fit": 1}, "method": "One abrupt interface between two stoichiometric slabs in vacuum, at 0 K, with the film strained to the substrate. Indices are on the axes of each space group's standard setting. Each crystal was relaxed beforehand in r²SCAN+rVV10 in VASP. The learned potential PET-MAD ranked its faces and endings, and with D3 chose the arrangement, and but for magnetic metals and some other magnets set the film's thinning and inner displacements and each slab's far face, which DFT holds as they are. r²SCAN+rVV10 in our DFT code (PAW, 480 eV, dipole correction) relaxed up to 6 Å on each side of the interface, and the same atoms of each slab alone, for up to three pairs of endings. The values are those of the pair with the highest work of separation less the cost of its two cuts, which is the potential's less what the bare slabs gain in DFT. Band edges are those of the unstrained bulk crystals in HSE06, plus any spin–orbit shift from r²SCAN in VASP, lined up by the atoms' potentials in each slab's middle, and followed to the interface along any field there.", "check_against_measurements": {"summary": "The valence offsets were compared with published measurements on 103 pairs, whatever face was measured, and the conduction offsets on 40, many of them derived from measured gaps. They were 0.91 and 0.93 eV off (root mean square). Half of the valence offsets were within 0.38 eV, but 19 missed by over 1 eV, and the worst by 3.9 eV. Sorted afterwards, those with a face that is said to be made neutral by a partly filled plane, or with a warning of a field, did no better than predicting no change, and those with a gap of over 6 eV were about 1.2 eV off. The work and the dipole are unchecked. About a fifth of the library was added after this comparison: most of its magnets, ordered alloys and semimetals, every crystal of over 24 atoms, and those with Pr, Nd or a noble gas.", "properties": {"valence offset": {"bar": "missed, with a mean error in a change of 0.92 eV, against a bar of 0.35 and 1.76 for predicting no change", "least_change_taken_as_resolved": "0.95 eV"}, "conduction offset": {"bar": "missed, with a mean error in a change of 0.70 eV, against a bar of 0.35 and 1.42 for predicting no change", "least_change_taken_as_resolved": "0.95 eV"}}}, "known_limit": "Our DFT code often warns that a k-mesh, which is shifted off Γ, lacks the crystal's symmetry. For 107 bulk crystals with that warning, the HSE06 gaps were within 0.1 eV of VASP's. Its effect on the slabs is untested.", "warnings": ["Nothing tests how far the two crystals would react in time, or whether this interface could be grown. Other faces, endings or oxygen contents can give very different values."], "caution": "Some of these results are doubtful; see the notes after them.", "substrate": {"formula": "CaSb2O6", "space_group": "P-31m", "lattice_lengths_A": [5.253, 5.253, 4.989], "face": "(10-11)", "cells_in_the_ending": 1, "outer_planes_before_relaxing": "O₂, SbO at 0.8 Å, CaO at 1.3 Å, Sb at 1.7 Å", "on_the_relaxed_bare_face": "each element's outermost atom lies at a depth of 0.0 Å for O, 0.7 Å for Sb and 1.1 Å for Ca", "hse06_gap_eV": 4.8, "r2scan_rvv10_gap_without_spin_orbit_coupling_eV": 3.64, "spin_orbit_coupling_included": true, "bare_ionisation_energy_eV": 8.9, "bare_electron_affinity_eV": 4.1}, "film": {"formula": "Sr2NI", "space_group": "R-3m", "lattice_lengths_A": [4.003, 4.003, 23.135], "face": "(0001)", "cells_in_the_ending": 2, "outer_planes_before_relaxing": "I, Sr₂ at 2.5 Å", "on_the_relaxed_bare_face": "each element's outermost atom lies at a depth of 0.0 Å for I, 2.4 Å for Sr and 3.7 Å for N", "note": "The lattice lengths are the unstrained crystal's, and the bare levels the strained film's.", "hse06_gap_eV": 2.8, "r2scan_rvv10_gap_without_spin_orbit_coupling_eV": 2.2, "spin_orbit_coupling_included": true, "bare_ionisation_energy_eV": 5.97, "bare_electron_affinity_eV": 3.17}, "fit": "8 cells of Sr₂NI(0001) on 3 of CaSb₂O₆(10-11), with [5-1-40] along [1-10-1], in 106.4 Å² and 258 atoms; the film is strained by −1.6% and −2.6% in the plane and +1.1% along its normal", "values": {"valence_offset_eV": 2.39, "conduction_offset_eV": 0.39, "work_of_separation_J_per_m2": 0.26, "shortest_distance_across_A": 3.18, "interface_dipole_eV": -0.54, "alignment": "staggered (type II), with the lower conduction edge in CaSb₂O₆ and the higher valence edge in Sr₂NI"}, "standard_errors": {}, "definitions": {"valence_offset_eV": "The film's valence edge less the substrate's.", "conduction_offset_eV": "The film's conduction edge less the substrate's.", "work_of_separation_J_per_m2": "The energy to part the interface into two relaxed slabs, with the film still strained.", "shortest_distance_across_A": "The shortest distance between an atom of the substrate and one of the film.", "interface_dipole_eV": "How far joining raises the film's levels against the substrate's, from where a common vacuum level puts them."}, "search": ["the learned potential PET-MAD, with D3's dispersion, relaxed 32 placings, and has a work of separation of 0.25 J/m² for this one", "CaSb₂O₆ ends, before relaxing and in one cell of its face, in O₂, SbO at 0.8 Å, CaO at 1.3 Å, Sb at 1.7 Å", "Sr₂NI(0001) is made neutral by a partly filled outer plane, and ends, before relaxing and in 2 cells of its face, in I, Sr₂ at 2.5 Å"], "other_endings": [], "bonding": "shortest distance across 3.18 Å (I–Sb, the film's atom first); contacts within 1.17 times their covalent radii and 0.7 Å of both atoms' shortest: I–Sb 0.9 per nm² at 3.18 Å, I–Ca 2.8 per nm² at 3.32–3.47 Å", "structure": {"cell_A": [[7.879, 6.752, 0.0], [-7.879, 6.752, 0.0], [0.0, 0.0, 57.6]], "symbols": "O O Sb O Ca O Sb O O O O Sb O Ca O Sb O O O O Sb O Ca O Sb O O O O Sb O Ca O Sb O O O O Sb O Ca O Sb O O O O Sb O Ca O Sb O O O O Sb O Ca O Sb O O O O Sb O Ca O Sb O O O O Sb O Ca O Sb O O O O Sb O Ca O Sb O O O O Sb O Ca O Sb O O O O Sb O Ca O Sb O O O O Sb O Ca O Sb O O O O Sb O Ca O Sb O O O O Sb O Ca O Sb O O O O Sb O Ca O Sb O O O O Sb O Ca O Sb O O O O Sb O Ca O Sb O O I Sr Sr N N Sr Sr I I Sr Sr N N Sr Sr I I Sr Sr N N Sr Sr I I Sr Sr N N Sr Sr I I Sr Sr N N Sr Sr I I Sr Sr N N Sr Sr I I Sr Sr N N Sr Sr I I Sr Sr N N Sr Sr I I Sr Sr N N Sr Sr I I Sr Sr N N Sr Sr I I Sr Sr N N Sr Sr I I Sr Sr N N Sr Sr I", "substrate_atoms": 162, "positions_from_the_learned_potential_A": [[1.07, 8.73, 6.75], [-3.27, 5.96, 6.88], [2.56, 7.63, 7.47], [3.57, 9.4, 7.5], [-5.1, 4.92, 7.88], [-0.9, 7.04, 8.11], [0.01, 8.83, 8.39], [0.7, 10.66, 8.81], [1.62, 7.9, 9.18], [-4.29, 5.02, 10.06], [-0.73, 9.05, 10.24], [0.0, 10.85, 10.67], [0.96, 12.58, 10.96], [2.63, 8.0, 11.28], [1.66, 10.16, 11.54], [-5.25, 5.13, 11.8], [0.69, 6.96, 12.19], [-0.97, 10.97, 12.42], [-1.66, 8.09, 13.43], [-5.95, 5.35, 13.66], [-0.0, 7.17, 14.04], [0.97, 8.9, 14.31], [-0.0, 11.06, 14.6], [-3.59, 6.47, 14.9], [2.63, 8.2, 15.16], [3.32, 10.02, 15.55], [-0.97, 7.28, 15.78], [0.97, 11.15, 16.79], [1.93, 8.41, 17.02], [2.63, 10.24, 17.41], [-4.29, 5.21, 17.68], [-0.0, 7.37, 17.97], [-0.97, 9.54, 18.26], [0.0, 11.26, 18.53], [-7.19, 6.34, 18.91], [1.66, 10.35, 19.15], [0.97, 7.46, 20.15], [-0.69, 11.48, 20.38], [-0.0, 13.3, 20.76], [-1.65, 8.28, 21.07], [2.62, 10.43, 21.29], [-6.22, 5.84, 21.61], [0.01, 7.58, 21.91], [0.76, 9.37, 22.38], [-3.6, 6.66, 22.5], [-4.25, 3.82, 23.43], [-0.67, 7.74, 23.8], [0.01, 9.58, 24.23], [0.91, 11.37, 24.48], [-2.8, 6.73, 24.66], [1.7, 9.04, 25.18], [2.69, 10.8, 25.14], [-4.67, 5.7, 25.84], [-1.05, 9.68, 25.9], [-4.18, 8.73, 6.75], [-0.65, 12.71, 6.88], [-2.7, 7.63, 7.47], [-1.68, 9.4, 7.5], [5.41, 4.92, 7.88], [-6.16, 7.04, 8.11], [-5.25, 8.83, 8.39], [3.33, 3.91, 8.81], [-3.63, 7.9, 9.18], [-1.66, 11.77, 10.06], [1.9, 2.29, 10.24], [2.63, 4.1, 10.67], [3.59, 5.83, 10.96], [-2.62, 8.0, 11.28], [-3.59, 10.16, 11.54], [5.25, 5.13, 11.8], [-4.56, 6.96, 12.19], [1.66, 4.22, 12.42], [0.97, 1.33, 13.43], [4.56, 5.35, 13.66], [-5.25, 7.17, 14.04], [-4.29, 8.9, 14.31], [2.63, 4.31, 14.6], [6.91, 6.47, 14.9], [-2.63, 8.2, 15.16], [-1.93, 10.02, 15.55], [-6.22, 7.28, 15.78], [3.59, 4.4, 16.79], [-3.32, 8.41, 17.02], [-2.63, 10.24, 17.41], [-1.66, 11.96, 17.68], [-5.25, 7.37, 17.97], [1.66, 2.79, 18.26], [2.63, 4.51, 18.53], [3.32, 6.34, 18.91], [-3.59, 10.35, 19.15], [-4.29, 7.46, 20.15], [1.93, 4.72, 20.38], [2.63, 6.55, 20.77], [0.96, 1.52, 21.03], [-2.62, 10.43, 21.31], [4.29, 5.86, 21.63], [-5.26, 7.57, 21.88], [-4.54, 9.39, 22.28], [6.91, 6.67, 22.51], [-1.6, 10.51, 23.45], [-5.95, 7.76, 23.74], [2.64, 2.84, 24.14], [3.55, 4.61, 24.47], [7.72, 6.72, 24.65], [-3.54, 8.97, 24.95], [-2.56, 10.76, 25.15], [5.92, 5.68, 25.73], [1.58, 2.92, 25.79], [-1.55, 1.98, 6.75], [1.98, 5.96, 6.88], [-0.07, 0.88, 7.47], [0.95, 2.65, 7.5], [0.15, 4.92, 7.88], [4.35, 7.04, 8.11], [5.26, 8.83, 8.39], [-1.93, 3.91, 8.81], [-1.0, 1.15, 9.18], [0.97, 5.02, 10.06], [4.52, 9.05, 10.24], [-2.62, 4.1, 10.67], [-1.66, 5.83, 10.96], [0.01, 1.25, 11.28], [-0.97, 3.4, 11.54], [0.0, 5.13, 11.8], [5.95, 6.96, 12.19], [-3.59, 4.22, 12.42], [3.59, 8.09, 13.43], [-0.69, 5.35, 13.66], [5.25, 7.17, 14.04], [-1.66, 2.14, 14.31], [-2.63, 4.31, 14.6], [1.66, 6.47, 14.9], [0.0, 1.44, 15.16], [0.69, 3.27, 15.55], [4.29, 7.28, 15.78], [-1.66, 4.4, 16.79], [-0.69, 1.66, 17.02], [-0.0, 3.49, 17.41], [0.97, 5.21, 17.68], [5.25, 7.37, 17.97], [4.29, 9.54, 18.26], [-2.63, 4.51, 18.53], [-1.93, 6.34, 18.91], [-0.97, 3.6, 19.15], [6.22, 7.46, 20.15], [-3.32, 4.72, 20.38], [-2.62, 6.55, 20.77], [3.59, 8.28, 21.04], [-0.0, 3.68, 21.28], [-0.96, 5.85, 21.62], [5.25, 7.59, 21.9], [-1.9, 2.65, 22.32], [1.67, 6.66, 22.52], [1.02, 3.79, 23.38], [4.56, 7.8, 23.77], [-2.62, 2.88, 24.17], [-1.68, 4.66, 24.43], [2.51, 6.73, 24.68], [-0.94, 2.3, 25.06], [0.1, 4.04, 25.08], [0.72, 5.66, 25.77], [4.25, 9.79, 25.85], [-3.99, 7.42, 50.85], [-3.99, 9.63, 48.4], [-5.96, 6.35, 48.46], [1.91, 1.81, 47.07], [3.88, 5.14, 47.1], [1.92, 4.05, 45.77], [-3.99, 7.4, 45.75], [1.92, 6.3, 43.22], [-3.99, 9.68, 43.22], [1.92, 1.8, 40.65], [3.89, 5.18, 40.65], [-3.99, 7.43, 39.32], [1.92, 4.05, 39.32], [-3.99, 9.68, 37.98], [1.92, 6.3, 37.98], [3.89, 5.18, 35.42], [1.92, 1.8, 35.42], [-3.99, 7.42, 32.9], [1.92, 4.06, 32.9], [-2.03, 6.29, 31.62], [-3.99, 9.68, 31.73], [-2.03, 8.53, 30.21], [3.89, 5.24, 30.31], [-3.87, 9.94, 27.97], [-0.05, 7.42, 50.85], [-0.05, 9.63, 48.4], [-2.02, 6.35, 48.46], [-2.03, 8.56, 47.07], [-0.06, 11.9, 47.1], [-2.02, 10.81, 45.77], [-0.05, 7.4, 45.75], [5.86, 6.3, 43.22], [-0.05, 9.68, 43.22], [-2.02, 8.56, 40.65], [-0.05, 11.93, 40.65], [-0.05, 7.43, 39.32], [-2.02, 10.81, 39.32], [-0.05, 9.68, 37.98], [5.86, 6.3, 37.98], [-0.05, 11.93, 35.42], [-2.02, 8.56, 35.42], [-0.07, 7.43, 32.87], [-2.02, 10.8, 32.89], [1.89, 6.35, 31.58], [-0.07, 9.7, 31.45], [1.91, 8.55, 30.18], [-0.12, 11.95, 30.16], [-1.85, 6.25, 27.81], [-0.05, 0.67, 50.85], [-0.05, 2.88, 48.4], [5.86, 6.35, 48.46], [-2.03, 1.81, 47.07], [-0.06, 5.14, 47.1], [-2.02, 4.05, 45.77], [-0.05, 0.65, 45.75], [-2.02, 6.3, 43.22], [-0.05, 2.93, 43.22], [-2.02, 1.8, 40.65], [-0.05, 5.18, 40.65], [-0.05, 0.68, 39.32], [-2.02, 4.05, 39.32], [-0.05, 2.93, 37.98], [-2.02, 6.3, 37.98], [-0.05, 5.18, 35.42], [-2.02, 1.8, 35.42], [-0.04, 0.71, 32.81], [-2.02, 4.05, 32.81], [-5.96, 6.29, 31.49], [-0.04, 2.97, 31.48], [1.96, 1.84, 30.2], [0.0, 5.19, 30.2], [0.19, 0.63, 27.85], [3.89, 7.42, 50.85], [3.89, 9.63, 48.4], [1.92, 6.35, 48.46], [1.91, 8.56, 47.07], [-4.0, 5.14, 47.1], [1.92, 10.81, 45.77], [3.89, 7.4, 45.75], [-5.96, 6.3, 43.22], [3.89, 9.68, 43.22], [1.92, 8.56, 40.65], [-3.99, 5.18, 40.65], [3.89, 7.43, 39.32], [1.92, 10.81, 39.32], [3.89, 9.68, 37.98], [-5.96, 6.3, 37.98], [-3.99, 5.18, 35.42], [1.92, 8.56, 35.42], [3.9, 7.49, 32.85], [1.92, 10.83, 32.8], [5.88, 6.35, 31.55], [3.86, 9.71, 31.44], [-2.02, 1.77, 30.05], [-3.97, 5.23, 30.13], [3.64, 7.32, 27.84]], "relaxed_positions_A": [[1.07, 8.73, 6.75], [-3.27, 5.96, 6.88], [2.56, 7.63, 7.47], [3.57, 9.4, 7.5], [-5.1, 4.92, 7.88], [-0.9, 7.04, 8.11], [0.01, 8.83, 8.39], [0.7, 10.66, 8.81], [1.62, 7.9, 9.18], [-4.29, 5.02, 10.06], [-0.73, 9.05, 10.24], [0.0, 10.85, 10.67], [0.96, 12.58, 10.96], [2.63, 8.0, 11.28], [1.66, 10.16, 11.54], [-5.25, 5.13, 11.8], [0.69, 6.96, 12.19], [-0.97, 10.97, 12.42], [-1.66, 8.09, 13.43], [-5.95, 5.35, 13.66], [0.0, 7.17, 14.04], [0.97, 8.9, 14.31], [0.0, 11.06, 14.6], [-3.59, 6.47, 14.9], [2.63, 8.2, 15.16], [3.32, 10.02, 15.55], [-0.97, 7.28, 15.78], [0.97, 11.15, 16.79], [1.93, 8.41, 17.02], [2.63, 10.24, 17.41], [-4.29, 5.21, 17.68], [0.0, 7.37, 17.97], [-0.97, 9.54, 18.26], [0.0, 11.26, 18.53], [-7.19, 6.34, 18.91], [1.66, 10.35, 19.15], [0.97, 7.46, 20.15], [-0.69, 11.48, 20.38], [-0.0, 13.3, 20.77], [-1.65, 8.27, 21.04], [2.61, 10.42, 21.28], [-6.22, 5.85, 21.61], [0.0, 7.57, 21.9], [0.73, 9.38, 22.33], [-3.6, 6.66, 22.5], [-4.25, 3.81, 23.37], [-0.68, 7.75, 23.77], [-0.01, 9.59, 24.18], [0.89, 11.37, 24.41], [-2.78, 6.75, 24.68], [1.69, 9.04, 25.08], [2.68, 10.81, 25.05], [-4.68, 5.71, 25.72], [-1.05, 9.67, 25.85], [-4.18, 8.73, 6.75], [-0.65, 12.71, 6.88], [-2.7, 7.63, 7.47], [-1.68, 9.4, 7.5], [5.41, 4.92, 7.88], [-6.16, 7.04, 8.11], [-5.25, 8.83, 8.39], [3.33, 3.91, 8.81], [-3.63, 7.9, 9.18], [-1.66, 11.77, 10.06], [1.9, 2.29, 10.24], [2.63, 4.1, 10.67], [3.59, 5.83, 10.96], [-2.62, 8.0, 11.28], [-3.59, 10.16, 11.54], [5.25, 5.13, 11.8], [-4.56, 6.96, 12.19], [1.66, 4.22, 12.42], [0.97, 1.33, 13.43], [4.56, 5.35, 13.66], [-5.25, 7.17, 14.04], [-4.29, 8.9, 14.31], [2.63, 4.31, 14.6], [6.91, 6.47, 14.9], [-2.63, 8.2, 15.16], [-1.93, 10.02, 15.55], [-6.22, 7.28, 15.78], [3.59, 4.4, 16.79], [-3.32, 8.41, 17.02], [-2.63, 10.24, 17.41], [-1.66, 11.96, 17.68], [-5.25, 7.37, 17.97], [1.66, 2.79, 18.26], [2.63, 4.51, 18.53], [3.32, 6.34, 18.91], [-3.59, 10.35, 19.15], [-4.29, 7.46, 20.15], [1.93, 4.72, 20.38], [2.63, 6.55, 20.77], [0.97, 1.51, 21.02], [-2.63, 10.43, 21.31], [4.29, 5.86, 21.62], [-5.26, 7.57, 21.88], [-4.54, 9.39, 22.27], [6.91, 6.66, 22.5], [-1.64, 10.5, 23.43], [-5.95, 7.77, 23.73], [2.63, 2.84, 24.13], [3.55, 4.6, 24.45], [7.72, 6.74, 24.68], [-3.56, 8.97, 24.95], [-2.57, 10.74, 25.15], [5.92, 5.67, 25.67], [1.56, 2.94, 25.77], [-1.55, 1.98, 6.75], [1.98, 5.96, 6.88], [-0.07, 0.88, 7.47], [0.95, 2.65, 7.5], [0.15, 4.92, 7.88], [4.35, 7.04, 8.11], [5.26, 8.83, 8.39], [-1.93, 3.91, 8.81], [-1.0, 1.15, 9.18], [0.97, 5.02, 10.06], [4.52, 9.05, 10.24], [-2.62, 4.1, 10.67], [-1.66, 5.83, 10.96], [0.01, 1.25, 11.28], [-0.97, 3.4, 11.54], [0.0, 5.13, 11.8], [5.95, 6.96, 12.19], [-3.59, 4.22, 12.42], [3.59, 8.09, 13.43], [-0.69, 5.35, 13.66], [5.25, 7.17, 14.04], [-1.66, 2.14, 14.31], [-2.63, 4.31, 14.6], [1.66, 6.47, 14.9], [0.0, 1.44, 15.16], [0.69, 3.27, 15.55], [4.29, 7.28, 15.78], [-1.66, 4.4, 16.79], [-0.69, 1.66, 17.02], [0.0, 3.49, 17.41], [0.97, 5.21, 17.68], [5.25, 7.37, 17.97], [4.29, 9.54, 18.26], [-2.63, 4.51, 18.53], [-1.93, 6.34, 18.91], [-0.97, 3.6, 19.15], [6.22, 7.46, 20.15], [-3.32, 4.72, 20.38], [-2.62, 6.55, 20.77], [3.6, 8.27, 21.03], [-0.0, 3.67, 21.27], [-0.96, 5.85, 21.61], [5.25, 7.58, 21.9], [-1.9, 2.64, 22.3], [1.67, 6.66, 22.51], [1.02, 3.79, 23.36], [4.57, 7.8, 23.76], [-2.62, 2.89, 24.14], [-1.69, 4.66, 24.38], [2.52, 6.74, 24.7], [-0.96, 2.31, 25.05], [0.09, 4.05, 25.05], [0.71, 5.68, 25.69], [4.22, 9.79, 25.79], [-3.98, 7.44, 51.0], [-3.98, 9.64, 48.55], [-5.95, 6.36, 48.6], [1.93, 1.82, 47.22], [3.9, 5.16, 47.24], [1.93, 4.07, 45.92], [-3.98, 7.42, 45.9], [1.93, 6.32, 43.36], [-3.98, 9.69, 43.36], [1.93, 1.82, 40.79], [3.9, 5.19, 40.79], [-3.98, 7.44, 39.46], [1.93, 4.07, 39.46], [-3.98, 9.69, 38.13], [1.93, 6.32, 38.13], [3.9, 5.19, 35.56], [1.93, 1.82, 35.56], [-3.98, 7.44, 33.03], [1.94, 4.07, 33.03], [-2.01, 6.3, 31.75], [-3.97, 9.69, 31.8], [-2.04, 8.54, 30.35], [3.91, 5.26, 30.42], [-3.8, 9.99, 27.99], [-0.04, 7.44, 51.0], [-0.04, 9.64, 48.55], [-2.01, 6.36, 48.6], [-2.01, 8.57, 47.22], [-0.04, 11.91, 47.24], [-2.01, 10.82, 45.92], [-0.04, 7.42, 45.9], [5.87, 6.32, 43.36], [-0.04, 9.69, 43.36], [-2.01, 8.57, 40.79], [-0.04, 11.94, 40.79], [-0.04, 7.44, 39.46], [-2.01, 10.82, 39.46], [-0.04, 9.69, 38.13], [5.87, 6.32, 38.13], [-0.04, 11.94, 35.56], [-2.01, 8.57, 35.56], [-0.06, 7.45, 33.02], [-2.01, 10.82, 33.01], [1.91, 6.35, 31.72], [-0.06, 9.7, 31.6], [1.93, 8.55, 30.37], [-0.08, 11.98, 30.32], [-1.89, 6.15, 27.9], [-0.04, 0.68, 51.0], [-0.04, 2.89, 48.55], [5.87, 6.36, 48.6], [-2.01, 1.82, 47.22], [-0.04, 5.16, 47.24], [-2.01, 4.07, 45.92], [-0.04, 0.66, 45.9], [-2.01, 6.32, 43.36], [-0.04, 2.94, 43.36], [-2.01, 1.82, 40.79], [-0.04, 5.19, 40.79], [-0.04, 0.69, 39.46], [-2.01, 4.07, 39.46], [-0.04, 2.94, 38.13], [-2.01, 6.32, 38.13], [-0.04, 5.19, 35.56], [-2.01, 1.82, 35.56], [-0.03, 0.73, 32.95], [-2.0, 4.06, 32.97], [-5.94, 6.31, 31.63], [-0.02, 2.97, 31.6], [1.98, 1.85, 30.32], [-0.01, 5.22, 30.36], [0.22, 0.61, 27.92], [3.9, 7.44, 51.0], [3.9, 9.64, 48.55], [1.93, 6.36, 48.6], [1.93, 8.57, 47.22], [-3.98, 5.16, 47.24], [1.93, 10.82, 45.92], [3.9, 7.42, 45.9], [-5.95, 6.32, 43.36], [3.9, 9.69, 43.36], [1.93, 8.57, 40.79], [-3.98, 5.19, 40.79], [3.9, 7.44, 39.46], [1.93, 10.82, 39.46], [3.9, 9.69, 38.13], [-5.95, 6.32, 38.13], [-3.98, 5.19, 35.56], [1.93, 8.57, 35.56], [3.92, 7.49, 33.0], [1.93, 10.84, 32.96], [5.89, 6.35, 31.67], [3.89, 9.72, 31.62], [-2.0, 1.79, 30.21], [-3.95, 5.22, 30.32], [3.62, 7.4, 27.93]], "largest_force_eV_per_A": 0.05}, "notes_on_the_results": {"warnings": ["Sr₂NI's bare levels, and so the dipole, are those of its partly filled plane, and may be far from a real surface's. So may the line-up, where the crystals hardly bond.", "The joined cell has rearranged, moving an atom of I in Sr₂NI by 2.6 Å, and another search could end elsewhere.", "Alone, the slab of Sr₂NI has rearranged, moving an atom of I by 2.4 Å, much as in the joined cell. Its bare levels are that slab's, and the work is measured against it."]}, "run_times": ["structure search with the learned potential PET-MAD and D3 (258 atoms): 1,004 s on 16 vCPUs (AMD EPYC).", "r²SCAN+rVV10 potentials and edges of a bulk crystal in our DFT code, 2 runs (4 to 9 atoms): 4 to 5 s each on 16 vCPUs (AMD EPYC).", "HSE06 band edges of a bulk crystal in our DFT code, 2 runs (4 to 9 atoms): 7 to 10 s each on 16 vCPUs (AMD EPYC).", "r²SCAN+rVV10 relaxation of a slab in our DFT code, 3 runs (96 to 258 atoms): 175 to 1,851 s each on 16 vCPUs (Intel Xeon).", "r²SCAN+rVV10 single point of a slab in our DFT code, 3 runs (96 to 258 atoms): 149 to 309 s each on 16 vCPUs (Intel Xeon)."]}